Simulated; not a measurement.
{"series": "Pairs of P on a site of C with a defect on a site of Si in 4H-SiC, at the charge 0", "what_changes": "the partner", "about": "These values are gathered from the members' own records, and the series may have further members that aren't given here. A pair of members is compared in the methods that have both. The methods disagree on it if two put it in opposite orders, each by more than any stated margin, and it's otherwise too close to tell if one is within that margin. Signs are counted likewise. A percentage is null where the mean size is within the margin. Agreement between methods doesn't show that they're right.", "quantities": [{"quantity": "the relaxation volume, in Å³", "methods_and_checks": ["Plane-wave PAW DFT, from supercells' stresses, with each method on its own lattice. Against measurements, and as a share of their mean size, HSE06 missed the volumes of 12 dopants in Si, Ge, GaAs and diamond by 20% on average, the pressure shifts of 16 levels in Si, Ge, GaAs and InP by 19%, and the traceless dipoles of 6 defects in Si and diamond by 26%, with every clear sign right. Most of those levels' shifts are largely the band's own. No other host was checked, and so no oxide or nitride."], "members": [{"member": "Al on a site of Si", "HSE06": 14.6, "DD-r²SCAN": 14.7, "r²SCAN": 14.8}, {"member": "Be on a site of Si", "HSE06": 7.8, "DD-r²SCAN": 8.0, "r²SCAN": 8.2, "HSEsol": 7.6}, {"member": "Ga on a site of Si", "HSE06": 15.5, "DD-r²SCAN": 15.4, "r²SCAN": 15.5}, {"member": "Mg on a site of Si", "HSE06": 17.5, "DD-r²SCAN": 17.6, "r²SCAN": 17.7}, {"member": "P on a site of Si", "HSE06": 10.9, "DD-r²SCAN": 11.0, "r²SCAN": 11.1}, {"member": "Sc on a site of Si", "HSE06": 20.1, "DD-r²SCAN": 20.3, "r²SCAN": 20.4}, {"member": "Ti on a site of Si", "HSE06": 16.6, "DD-r²SCAN": 16.9, "r²SCAN": 16.8}, {"member": "vanadium on a site of Si", "HSE06": 15.0, "DD-r²SCAN": 15.3, "r²SCAN": 15.1}], "agreement": {"margin": 0.7, "all methods": {"on_each_member's_sign": {"agree": 8, "disagree": 0}, "on_each_pair's_order": {"agree": 24, "disagree": 0, "too_close_to_tell": 4}}, "DD-r²SCAN against HSE06": {"on_each_member's_sign": {"agree": 8, "disagree": 0}, "on_each_pair's_order": {"agree": 24, "disagree": 0, "too_close_to_tell": 4}, "mean_difference": 0.15, "mean_absolute_difference_as_percent_of_the_mean_size": 1.2, "mean_absolute_difference_in_changes_between_members_as_percent_of_their_mean_size": 3.3}, "r²SCAN against HSE06": {"on_each_member's_sign": {"agree": 8, "disagree": 0}, "on_each_pair's_order": {"agree": 25, "disagree": 0, "too_close_to_tell": 3}, "mean_difference": 0.2, "mean_absolute_difference_as_percent_of_the_mean_size": 1.4, "mean_absolute_difference_in_changes_between_members_as_percent_of_their_mean_size": 3.0}}}]}